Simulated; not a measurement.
{"property": "nucleation of a metal on a surface: a small cluster, flat against heaped", "metal": "Au", "atoms": 3, "substrate": "monolayer 1T-HfS₂", "series": ["Au clusters on monolayer 1T-HfS₂, by the number of atoms", "Clusters of 3 atoms on monolayer 1T-HfS₂, by the metal", "Clusters of 3 Au atoms, by the substrate"], "slab": "It's one free-standing layer. Its cell has 48 atoms.", "method": "Plane-wave PAW DFT, with a dipole correction, a 2×2 k-mesh and 0.03 eV of Gaussian smearing, from which the energies are extrapolated to none. r²SCAN+rVV10 (cutoff 450 eV) chose the structures. PBEsol (420 eV) and rev-vdW-DF2 (420 eV) relaxed those again wherever they give a value, with no wider search. Each of these has its own lattice constant. In the DFT code each final energy had a search for lower electronic states with collinear spins, which doesn't try every magnetic order. There is no spin–orbit, zero-point or thermal term, and no vibrations were calculated. The free atom is in each method's lowest state, which needn't be the real atom's.", "search": "The learned potentials PET-MAD-S v1.6.0 and PET-OMat-S v1.0.0 (with D3) and a third one relaxed 386 random, grown and altered starts, and any that split or came within 4.3 Å of its periodic image was dropped. r²SCAN+rVV10 at 450 eV on a 1×1 k-mesh shifted off Γ began to relax 12 of their low structures, and went on with 6, of which 2 had the full settings. A potential also chose some of the relaxations' steps, but every structure here ends on DFT's own forces (at most 0.06 eV/Å, or 0.08 in the other relaxed methods).", "definitions": "A cluster is heaped if an atom sits on top of others, or stands over 1.2 Å above one and clearly further from the slab, so an upright one counts. Any other is called flat, and can be tilted, puckered or even three-dimensional. Either may be a saddle. One under which a bond of the slab has parted counts apart, as reacted. Reactions, alloying and defects weren't searched for. But for their difference, the energies are of the lower of flat and heaped, and a positive binding is a gain.", "known_errors": "This method missed our own marks against measurements. In r²SCAN+rVV10, dimers' binding on metals had a median error of 47% (0.09 eV; always guessing the measured median gives 34%), too strong in 6 of 14, with the right sign in 10 of 11 changes over 0.1 eV. Lone atoms' binding, nearly all on metals, had a median error of 26% (0.53 eV; always guessing the measured median gives 15%), too strong in 21 of 26, with the right sign in 48 of 62 changes over 0.1 eV. Whether the flat cluster of six is the lower gave the observed wetting in 50 of 59 pairs, and wrongly said 'wets' in 9 and 'does not wet' in 0, while guessing that metals alone are wetted gets 50. No nitride, silica or passivated face was among these. A search of twice the effort from another seed, on 25 random pairs of this sort, ended over 0.1 eV lower for 8 of 129 structures and as much higher for 1 (by at most 1.2 eV, or 11% of that one's binding against free atoms). It found 6 forms that the first hadn't, and missed 3. With a denser mesh (and a metal one layer thicker) or a wider sheet, the binding per atom of 12 clusters of four against free atoms moved by at most 0.09 eV (2%). Heaped less flat moved by at most 0.11 eV (10% of its mean size), but for one case whose new search missed the lowest heap, by 2.0 eV.", "doubts": ["Some of these results are doubtful; see the notes after them."], "energies_eV": {"binding per atom, against lone adatoms": {"r²SCAN+rVV10": 0.99, "PBEsol": 0.53, "rev-vdW-DF2": 0.9}, "binding of the last atom, against a lone adatom": {"r²SCAN+rVV10": 1.51, "PBEsol": 1.06, "rev-vdW-DF2": 1.35}, "energy per atom over the bulk metal": {"r²SCAN+rVV10": 1.58, "PBEsol": 1.41, "rev-vdW-DF2": 1.31}, "binding per atom, against free atoms": {"r²SCAN+rVV10": 2.24, "PBEsol": 2.32, "rev-vdW-DF2": 2.06}}, "agreement_on_the_sign": {"binding per atom, against lone adatoms": "all 3 methods agree"}, "forms_not_found": {"flat": "Of the flat structures that r²SCAN+rVV10 followed, 3 became heaped."}, "structures_in_r²SCAN+rVV10": {"surface_cell_ang": [[14.53, 0.0], [7.27, 12.59]], "heaped": {"shape": "planar", "raised_atoms": 1, "distances_between_neighbours_ang": [2.58, 2.58, 2.7], "each_atom's_nearest_in_the_slab_ang": ["S 2.29", "S 2.29", "S 4.81"], "heights_over_the_clean_slab's_highest_atom_but_H_ang": [2.18, 2.18, 4.37], "largest_move_of_a_slab_atom_but_H_ang": 0.1, "bader_charge_e": 0.28, "atoms'_Hirshfeld_moments_muB": [0.0, 0.0, 0.0], "moment_of_the_cell_muB": 0.0, "work_function_eV": 4.52, "binding_within_the_cluster_lifted_off_and_frozen_eV": 3.98, "binding_of_that_frozen_cluster_to_the_slab_eV": 2.73, "distance_to_its_periodic_image_ang": 11.8, "atoms_from_its_middle_ang": ["Au -0.61 -1.20 -0.73", "Au 0.74 1.13 -0.73", "Au -0.12 0.07 1.46"], "nearest_slab_atoms_ang": ["S -0.70 -1.75 -2.95", "S 1.17 1.49 -2.95"]}}, "lone_adatom": {"binding_against_the_free_atom_eV": {"r²SCAN+rVV10": 1.24, "PBEsol": 1.79, "rev-vdW-DF2": 1.16}, "in_r²SCAN+rVV10": {"each_atom's_nearest_in_the_slab_ang": ["S 2.39, S 2.39, S 2.39"], "heights_over_the_clean_slab's_highest_atom_but_H_ang": [0.76], "largest_move_of_a_slab_atom_but_H_ang": 0.24, "bader_charge_e": 0.11, "atoms'_Hirshfeld_moments_muB": [0.0], "moment_of_the_cell_muB": 0.0, "work_function_eV": 4.86}}, "free_atom's_unpaired_electrons": {"r²SCAN+rVV10": 1.0, "PBEsol": 1.0, "rev-vdW-DF2": 1.0, "HSE06+D3(BJ)": 1.0}, "bulk_metal_cohesive_energy_eV": {"r²SCAN+rVV10": 3.82, "PBEsol": 3.73, "rev-vdW-DF2": 3.37}, "clean_slab_in_r²SCAN+rVV10": {"band_edges_from_the_vacuum_on_a_3x3_mesh_through_Gamma_eV": [-6.71, -5.08]}, "other_runs": "Those of the lone adatom, the clean slab and the other references are in this pair's record of two atoms, and each smaller cluster's in its own.", "notes_on_the_results": {"doubts": ["With 1 Au a reacted structure lies lower in r²SCAN+rVV10, so the intact ones that the energies use are only metastable.", "The program questioned the state or energy of the lone adatom in HSE06+D3(BJ) (excitonic_instability)."]}, "run_times": ["relaxations with a learned potential, and not DFT, 3 runs (51 atoms): 3 to 15 s each on one shared H100.", "search for a cluster's structures on the learned potential PET-MAD-S v1.6.0 (51 atoms): 162 s on 8 vCPUs (AMD EPYC).", "search for a cluster's structures on the learned potential PET-OMat-S v1.0.0 (51 atoms): 131 s on 8 vCPUs (AMD EPYC).", "r²SCAN+rVV10 points of a first look at a cluster (first steps chosen on PET-MAD-S v1.6.0, corrected to them), in the DFT code, 4 runs (51 atoms): 183 to 244 s each on 8 vCPUs (AMD EPYC 9755, Intel Xeon).", "r²SCAN+rVV10 points of a first look at a cluster (first steps chosen on PET-OMat-S v1.0.0, corrected to them), in the DFT code, 5 runs (51 atoms): 180 to 348 s each on 8 vCPUs (AMD EPYC 9755, Intel Xeon).", "r²SCAN+rVV10 points of a first look at a cluster, in the DFT code, 3 runs (51 atoms): 121 to 335 s each on 8 vCPUs (AMD EPYC, AMD EPYC 9755).", "r²SCAN+rVV10 points that relax a cluster (first steps chosen on PET-OMat-S v1.0.0, corrected to them), in the DFT code, 3 runs (51 atoms): 353 to 771 s each on 8 vCPUs (AMD EPYC 9755).", "r²SCAN+rVV10 points that relax a cluster (first steps chosen on PET-MAD-S v1.6.0, corrected to them), in the DFT code (51 atoms): 91 s on 8 vCPUs (AMD EPYC).", "r²SCAN+rVV10 points that relax a cluster, with the search for lower states (first steps chosen on PET-MAD-S v1.6.0, corrected to them), in the DFT code (51 atoms): 408 s on 16 vCPUs (Intel Xeon).", "r²SCAN+rVV10 points that relax a cluster, with the search for lower states, in the DFT code (51 atoms): 509 s on 16 vCPUs (Intel Xeon).", "PBEsol points that relax a cluster, with the search for lower states (first steps chosen on PET-MAD-S v1.6.0, corrected to them), in the DFT code (51 atoms): 191 s on 16 vCPUs (Intel Xeon).", "rev-vdW-DF2 points that relax a cluster, with the search for lower states (first steps chosen on PET-MAD-S v1.6.0, corrected to them), in the DFT code (51 atoms): 228 s on 16 vCPUs (Intel Xeon).", "r²SCAN+rVV10 single points of a cluster lifted off its slab, with the search for lower states, in the DFT code (3 atoms): 70 s on 8 vCPUs (Intel Xeon)."]}